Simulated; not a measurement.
{"what": "One F atom of 25 eV hits bare Mo(110), along the normal, as an ion from a plasma would", "aimed_at": "point 1 of an evenly scattered sequence", "series": "Other records change one of the energy, the projectile, the angle, the aim and the surface.", "method": "Born–Oppenheimer dynamics on r²SCAN forces from plane-wave PAW DFT in VASP, at a cutoff of 400 eV, with the PAW files Mo_sv_GW and F_GW_new, the Γ point, Gaussian smearing of 0.2 eV and no dipole correction. Our script moved the atoms by velocity Verlet, with a varying time step. The slab was relaxed in r²SCAN, to forces of 0.03 eV/Å, and starts at rest, with no thermal or zero-point motion. The F arrives as a neutral atom with 25 eV far from the surface, and stands for an ion that has been neutralised on its way in. It starts 1.0 Å beyond a bond's length, without spin, which the metal would soon quench, and at the speed that gives the total energy of the spin-polarised atom far away. The atoms at the slab's back are on weak springs, with friction and a mass of at least 16 daltons, so that they take up the shock as a deep solid would. Atoms over 5.4 Å to the side of the first contact have a weaker friction, which takes up what would have spread sideways, unless the projectile has touched them or they're off their sites. Spin-polarised states are tried as atoms come loose, but only for H and for those with two or more unpaired electrons when free, and not always for fast ones, which can be taken out from 1 Å beyond a bond's length. If a trial's state is lower, and the atom or group that gains the moment is loose, that gets the difference back as motion, having been pulled back by too high a state. Otherwise the difference is lost. Whatever comes clear of the slab is taken out of the cell, and its energy is corrected for the rest of its way by calculating it and the slab apart. The run ends 60 fs after the last atom had 1 eV or was on its way out, or at a limit of time or steps. It goes on for up to 510 fs after the hardest collision while a halogen, or a projectile heavier than He, is driven in and most of the energy is potential, since it may then rebound. If a bond has changed, an atom other than H is over 2 Å from its place, or the slab has gained or lost an atom, it's then relaxed with its back held, which is a sudden quench.", "surface": "The slab was cut from the bulk crystal, with 5 atomic layers. The lowest 2 are held at the bulk's places. For this impact it was repeated sideways, to 2.17 times the area. The cell is Mo₁₃₀, over 182 Å², and 8.8 Å thick. Here only 26 atoms count as its back, and the rest are free.", "known_errors": "This is one trajectory, and no yield or mean. The first collision changes smoothly with the aim and the energy, but what leaves and what damage stays can change wholly with a shift of a few tenths of an Å, as a real surface's vibrations would bring. The surface is undamaged, where one under a plasma is soon disordered. The electrons stay in their ground state, so an ion's neutralisation energy and any heating of the electrons are left out. Along the part of its path that lies no more than 1 Å outside the slab, Lindhard and Scharff's formula puts the projectile's loss to them at 1.4 eV (5% of its energy), which is only a rough guide for so slow an atom. The usual cells' sizes and frictions were tested with the learned potential NEP89 and a ZBL repulsion, on 780 impacts of Ar at 25 to 75 eV on 13 surfaces, against cells of about 800 to 1,500 atoms, which for the amorphous ones were wider but no deeper. The projectile's fate was the same in 97%, and the energy that it kept differed by a mean 0.4% of the impact's. Where either cell lost an atom off its top, both lost as many in about 70%. The counts of broken bonds differed by 28% of their mean. This sort of impact hasn't been checked against measurements.", "depths": "Depths count down from the host's top, which is the highest atom of its own elements in the slab at rest, outside any loose molecule, and are negative above that. Bonds are judged by distance.", "first_atoms_near_the_line_of_flight_in_r²SCAN": [{"atom": "Mo", "depth_Å": 0.0, "off_the_line_by_Å": 0.87, "bonded_to": "10 Mo", "its_shortest_bond_Å": 2.64, "Bader_charge_e": -0.06}, {"atom": "Mo", "depth_Å": 2.12, "off_the_line_by_Å": 0.84, "bonded_to": "14 Mo", "its_shortest_bond_Å": 2.64, "Bader_charge_e": 0.06}, {"atom": "Mo", "depth_Å": 4.37, "off_the_line_by_Å": 0.87, "bonded_to": "14 Mo", "its_shortest_bond_Å": 2.72, "Bader_charge_e": 0.02}, {"atom": "Mo", "depth_Å": 6.62, "off_the_line_by_Å": 0.84, "bonded_to": "14 Mo", "its_shortest_bond_Å": 2.64, "Bader_charge_e": 0.05}], "outcome_in_r²SCAN": "The F is reflected, and keeps 10.04 eV (40.1% of its energy). Nothing else leaves within 326 fs. No bond is left broken or new.", "the_trajectory_in_r²SCAN": {"fs": 326, "steps": 132, "the_projectile's_greatest_depth_Å": -0.51, "its_closest_approaches_Å": {"Mo": 1.29}, "what_came_clear": [{"what": "F", "through": "the top", "clear_after_fs": 58, "kinetic_energy_far_away_eV": 10.04, "degrees_from_the_normal": 61, "turned_by_degrees": 119, "cost_of_the_rest_of_its_way_when_taken_out_eV": 2.25}], "greatest_kinetic_energy_of_one_of_the_slab's_atoms_eV": {"Mo": {"in_the_trajectory": 6.9, "from_a_head-on_collision_of_two_free_atoms": 13.8}}, "where_the_energy_is_at_the_end_eV": {"the_motion_of_all_that_left": 10.04, "the_motion_of_all_that_stayed": 4.53, "potential_energy": 5.59, "taken_up_by_friction": 4.85, "lost_by_the_total's_error": -0.02}, "some_steps": {"columns": ["fs", "the projectile's depth, Å", "its kinetic energy, eV", "its nearest atom, Å", "the slab's kinetic energy, eV", "the potential energy, eV"], "rows": [[0.5, -2.91, 27.46, "Mo 3.04", 0.0, -2.47], [4.3, -2.28, 28.84, "Mo 2.44", 0.0, -3.84], [7.9, -1.65, 29.32, "Mo 1.86", 0.01, -4.38], [11.8, -1.03, 18.56, "Mo 1.36", 0.25, 6.16], [13.2, -0.86, 13.06, "Mo 1.29", 1.21, 10.8], [17.0, -0.63, 17.74, "Mo 1.57", 6.07, 1.07], [21.7, -0.52, 15.24, "Mo 1.62", 7.39, 2.3], [27.5, -0.62, 9.46, "Mo 1.48", 10.35, 5.14], [33.2, -1.04, 14.49, "Mo 1.94", 11.75, -1.35], [38.4, -1.5, 14.82, "Mo 2.35", 9.95, 0.13], [48.9, -2.38, 13.42, "Mo 2.66", 7.22, 4.32], [54.3, -2.79, 12.68, "Mo 2.94", 6.71, 5.56], [98.2, null, null, null, 4.53, 10.19], [308.0, null, null, null, 4.88, 5.44]]}}, "the_hardest_collision": {"about": "The step with the greatest force on the projectile, before anything had left. Its potential energy counts from the slab at rest and the projectile far away, and is a single point in each method on r²SCAN's structures. ", "fs": 13.2, "depth_Å": -0.86, "nearest_atom": "Mo", "distance_Å": 1.29, "r²SCAN_force_eV_per_Å": 71.4, "the_projectile's_kinetic_energy_eV": 13.06, "potential_energy_eV": {"r²SCAN": 10.8, "r²SCAN+rVV10": 10.69, "PBEsol": 10.06, "RPBE": 11.48}, "the_methods'_spread": "1.42 eV, which is 6% of the impact's energy"}, "starting_structure": {"about": "36 atoms at and beneath the first contact, relaxed in r²SCAN. All places are in Cartesian Å, with x and y from the aim, and z from the host's top. The line of flight crosses x = y = 0 at z = 2.00.", "cell": [[8.532, -10.725, 0.0], [13.745, 4.022, 0.0], [0.0, 0.0, 22.8]], "atoms": ["Mo -0.59 -0.64 0.00", "Mo -0.11 2.04 0.00", "Mo 2.26 0.70 0.00", "Mo 1.78 -1.98 0.00", "Mo -2.95 0.70 0.00", "Mo -1.06 -3.32 0.00", "Mo -3.43 -1.98 0.00", "Mo -2.48 3.38 0.00", "Mo 2.73 3.38 0.00", "Mo 4.63 -0.64 0.00", "Mo 0.36 4.72 0.00", "Mo 1.31 -4.66 0.00", "Mo 4.15 -3.32 0.00", "Mo 5.10 2.04 0.00", "Mo -5.33 2.04 0.00", "Mo -5.80 -0.64 0.00", "Mo 0.84 0.03 -2.12", "Mo -1.53 1.37 -2.12", "Mo -2.01 -1.31 -2.12", "Mo 0.36 -2.65 -2.12", "Mo 1.31 2.71 -2.12", "Mo 3.21 -1.31 -2.12", "Mo 3.68 1.37 -2.12", "Mo -1.06 4.05 -2.12", "Mo -4.38 0.03 -2.12", "Mo -2.48 -3.99 -2.12", "Mo -3.90 2.71 -2.12", "Mo 2.73 -3.99 -2.12", "Mo -0.11 -5.33 -2.12", "Mo -0.59 -0.64 -4.37", "Mo -0.11 2.04 -4.37", "Mo 2.26 0.70 -4.37", "Mo 1.78 -1.98 -4.37", "Mo -2.96 0.70 -4.37", "Mo -1.06 -3.32 -4.37", "Mo -3.43 -1.98 -4.37"]}, "run_times": ["r²SCAN relaxation in VASP, 2 runs (130 atoms): 4,029 to 4,378 s each on 32 vCPUs (AMD EPYC).", "single points of a free atom or molecule in VASP, in several spin states (r²SCAN) (1 atoms): 80 s on 16 vCPUs (AMD EPYC).", "a leg of a r²SCAN trajectory in VASP, 3 runs (131 atoms): 4,253 to 12,215 s each on 32 vCPUs (AMD EPYC).", "single points in VASP (r²SCAN, r²SCAN+rVV10, PBEsol, RPBE), 2 runs (130 to 131 atoms): 2,001 to 2,795 s each on 32 vCPUs (AMD EPYC).", "single points of a free atom or molecule in VASP, in several spin states (r²SCAN, r²SCAN+rVV10, PBEsol, RPBE) (1 atoms): 267 s on 16 vCPUs (AMD EPYC).", "r²SCAN single point in VASP, with Bader's charges by critic2 (130 atoms): 1,314 s on 32 vCPUs (AMD EPYC)."]}